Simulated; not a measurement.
{"formula": "Tl2Y4Cu4S9", "space_group": "C2/m", "property": "orbital make-up of the electronic states", "method": {"name": "r²SCAN, with Löwdin's projections of the states", "program": "our DFT code", "known_error": "In our tests on 61 crystals, our DFT code and VASP agreed within 0.05 eV on a centre and 1 point on a share nine times in ten, but another choice of orbitals often changes a share by 10 to 60% of itself, and typically moves a centre by 0.1 eV, or by 0.3 for an early metal's d and 0.7 for a metal's p."}, "notes": ["Our DFT code projects the states on free atoms' orbitals, made orthogonal by Löwdin's method, and our own script averages over energy, so counts and shares are approximate.", "A shell's centre is the mean energy of the middle 80% of its filled states, over all its element's atoms, and its marks are the means around their 10% and 90% points. Its count includes its share of the bonds, so a formally empty shell has one too.", "Energies are from the valence-band top, and states are counted down to −12 eV, or −17 for Tl 6s, Tl 6p, Y 4d and S 3p. A shell may have gaps between its marks, so its centre is a mean and needn't be a level. Weight in a distant band can pull a mark far out, and the centre too.", "The shares of the highest filled and the lowest empty state are means over any states that are degenerate with them. Those within 0.3 eV can differ, since a flatter band nearby can outweigh that state.", "The rest of the states lies in shells that aren't named, such as most elements' outer s, or in no orbital, as between the atoms. Most metals' empty p shells aren't projected on, so their neighbours' counts and shares take in part of that weight.", "The d shell of Y is wide enough to take in part of the neighbours' states, so its weight in the filled states can be too high.", "These states are calculated without spin–orbit coupling, which would split Tl 6p.", "The remaining notes are on the crystal's structure and ground state.", "r²SCAN puts Cu's and Ag's filled d levels too high, so such a compound's gap is typically 0.6 to 1.1 eV too narrow, and can close."], "structure": {"cell": {"a": 13.753, "b": 3.935, "c": 15.93, "beta": 109.52}, "sites": [["Tl", "4i", 0.0244, 0, 0.7696], ["Y", "4i", 0.2331, 0, 0.6043], ["Y", "4i", 0.3456, 0, 0.9464], ["Cu", "4i", 0.2519, 0, 0.2302], ["Cu", "4i", 0.4318, 0, 0.5396], ["S", "2a", 0, 0, 0], ["S", "4i", 0.1368, 0, 0.4246], ["S", "4i", 0.2987, 0, 0.1023], ["S", "4i", 0.3446, 0, 0.7778], ["S", "4i", 0.3916, 0, 0.3756]], "relaxed_in": "r²SCAN", "starting_structure": "a guess, made by putting other elements into another crystal's structure, and relaxing or resizing it with learned potentials"}, "values": {"filled_shells": {"Tl 6s": {"electrons_per_atom": 1.9, "centre_eV": -4.65, "lower_mark_eV": -6.3, "upper_mark_eV": -2.0}, "Tl 6p": {"electrons_per_atom": 0.9, "centre_eV": null, "lower_mark_eV": null, "upper_mark_eV": -1.6}, "Y 4d": {"electrons_per_atom": 1.9, "centre_eV": null, "lower_mark_eV": null, "upper_mark_eV": -1.3}, "Cu 3d": {"electrons_per_atom": 9.7, "centre_eV": -1.99, "lower_mark_eV": -3.8, "upper_mark_eV": -0.8}, "S 3p": {"electrons_per_atom": 4.8, "centre_eV": -3.36, "lower_mark_eV": -5.2, "upper_mark_eV": -1.1}}, "shares_within_0.3_eV_of_the_valence_band_top_percent": {"S 3p": 49, "Cu 3d": 43, "Tl 6s": 3, "Y 4d": 2, "Tl 6p": 1, "the rest": 3}, "shares_within_0.3_eV_of_the_conduction_band_bottom_percent": {"Y 4d": 80, "S 3p": 11, "Tl 6p": 2, "Cu 3d": 1, "the rest": 7}, "shares_of_the_highest_filled_state_percent": {"S 3p": 50, "Cu 3d": 38, "Tl 6s": 6, "Y 4d": 2, "Tl 6p": 1, "the rest": 3}, "shares_of_the_lowest_empty_state_percent": {"Y 4d": 79, "S 3p": 10, "Tl 6p": 2, "Cu 3d": 1, "the rest": 8}}, "ground_state": {"method": "r²SCAN", "program": "our DFT code", "energy_above_hull_meV_per_atom": 1, "magnetic_order": "none"}, "notes_on_the_results": {"notes": ["Part of Tl 6p lies far down, among the s bands, which pull its lower mark down to −13.2 eV, and can pull its centre too, which comes out at −5.37 eV, so neither is given as a value.", "Part of Y 4d lies far down, among the s bands, which pull its lower mark down to −12.4 eV, and can pull its centre too, which comes out at −4.27 eV, so neither is given as a value."]}, "run_times": {"this_property": ["Our DFT code, r²SCAN single point with density of states (19 atoms, 7×7×7 k-mesh, 15×15×15 k-mesh for the density of states): 6.1 min on 16 vCPUs (Intel Xeon)."]}}